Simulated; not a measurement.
{"formula": "In2Te3", "space_group": "P6_1", "property": "effective masses", "method": {"name": "r²SCAN+rVV10 without spin–orbit coupling or phonons, as the bare bands' conductivity masses, averaged over each edge's carriers at 300 K", "program": "The DFT code and BoltzTraP2 26.3.1", "known_error": "In our tests against HSE06 with spin–orbit coupling, r²SCAN's mean masses were 8% off for the electrons of 12 semiconductors and 13% off for the holes of nine, which were mostly too light."}, "notes": ["A carrier's mass is the harmonic mean over directions.", "The distance to the next band is the least at one k-point, among the states within 0.1 eV of the edge.", "A density-of-states mass gives the effective density of states at 300 K, and can lie under the conductivity mass where a band isn't parabolic.", "Spin–orbit coupling on its heavy atoms can change the masses markedly.", "The remaining notes are on the crystal's structure and ground state.", "Without spin–orbit coupling, a narrow gap in r²SCAN+rVV10 of a compound of Sb, Te, Hg or Tl can be too wide as well as too narrow.", "With spin–orbit coupling a gap in r²SCAN+rVV10 is usually too narrow, so it needn't be nearer the real one than the gap without."], "caution": "The crystal's structure or ground state is in some doubt; see the notes after the results.", "structure": {"cell": {"a": 7.694, "c": 21.04}, "sites": [["In", "6a", 0.0145, 0.315, 0], ["In", "6a", 0.0125, 0.6772, 0.1323], ["Te", "6a", 0.0241, 0.6582, 0.3463], ["Te", "6a", 0.0503, 0.7019, 0.9977], ["Te", "6a", 0.0773, 0.3528, 0.1453]], "relaxed_in": "r²SCAN+rVV10", "starting_structure": "a guess, made by putting other elements into another crystal's structure, and relaxing or resizing it with learned potentials"}, "values": {"electron_mass_mₑ": 0.69, "electron_masses_by_direction_mₑ": {"in the ab plane": 0.53, "along c": 1.7}, "electron_density_of_states_mass_mₑ": 1.7, "effective_density_of_conduction_states_at_300_K_per_cm3": 5.7e+19, "conduction_bottom_at": "K", "distance_to_the_next_conduction_band_eV": 0.0, "hole_mass_mₑ": 1.2, "hole_masses_by_direction_mₑ": {"in the ab plane": 1.3, "along c": 1.1}, "hole_density_of_states_mass_mₑ": 1.0, "effective_density_of_valence_states_at_300_K_per_cm3": 2.5e+19, "valence_top_at": "Γ", "distance_to_the_next_valence_band_eV": 0.0}, "measured": ["Measured on In2Te3 (F-43m): electron mass 0.7 m_e (300 K).", "Measured on In2Te3 (α, F-43m): electron mass 0.7 m_e (density-of-states).", "Measured on In2Te3 (α, cubic, F-43m): electron mass 0.7 m_e.", "Measured on In2Te3 (F-43m): hole mass 1.23 m_e (300 K).", "Measured on In2Te3 (α, F-43m): hole mass 1.23 m_e.", "Measured on In2Te3 (α, cubic, F-43m): hole mass 1.1 m_e.", "Measured on In2Te3 (α (ordered, low-temperature), F-43m): hole mass 1.1 m_e (approximate, from transport in intrinsic region)."], "ground_state": {"method": "r²SCAN+rVV10", "program": "dft", "energy_above_hull_meV_per_atom": 25, "magnetic_order": "none"}, "notes_on_the_results": {"notes": ["The remaining notes are on the crystal's structure and ground state.", "The crystal lies 25 meV per atom above another structure of this formula, one from our own calculations in space group Cc.", "The ground state's band edges weren't searched for again with spin–orbit coupling, so its gap with that may be too wide."]}, "run_times": {"this_property": ["r²SCAN+rVV10 single point with band energies, 6 runs (30 atoms, 18 k-points): from 24 s (bands at 16 k-points) to 13 min (bands at 320 k-points) on 16 vCPUs, summing to 45 min.", "BoltzTraP2, band interpolation and Boltzmann transport (30 atoms, 15 bands, 578 irreducible k-points): 8 s on 4 vCPUs (Intel Xeon).", "Together these used 12 vCPU-hours."]}}